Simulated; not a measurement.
{"title": "Diffusion of Cd through TiSi, as an interstitial", "series": ["Cd in silicides, between the sites", "Guests in TiSi, between the sites"], "method": "Plane-wave PAW DFT in our DFT code, in a neutral periodic cell of the ideal crystal, of fixed size, at 0 K, with no zero-point energy or spin–orbit coupling. The learned potential PET-MAD-S 1.6 proposed starting structures, and gives none of the values. r²SCAN relaxed them with quicker settings: a 2×2×2 k-mesh, a smearing of 0.2 eV, coarser grids, larger cores for a host's late metals, and plane waves that fade out around 390 eV. r²SCAN's energies are single points at those structures, on a 6×6×5 mesh (interpolated from a coarser one) with that cutoff at 390 eV and a search for lower electronic and magnetic states, and are extrapolated from a smearing of 0.1 eV to none. PBEsol, RPBE and optB86b-vdW gave single points on the coarse mesh, with spin only where r²SCAN has moments and with those structures stretched to each one's own lattice, and take r²SCAN's correction for the mesh.", "search": "The potential found 18 forms and tried 85 paths between them. r²SCAN then made 22 relaxations, screened the saddles that could matter by single points, and made 10 climbing-image elastic bands, from bent starts. No saddle's vibrations were calculated. The search lets the guest push out a host atom that stays near, but adds no other defect to the ideal crystal. This is diffusion through the perfect lattice, while in a real film grain boundaries are often much faster.", "definitions": "The migration barrier is the highest saddle of the lowest path found on which the guest can travel without end, over the defect's lowest form. The highest saddle over the guest's own element is the solution energy plus the barrier. The guest comes from hexagonal close-packed Cd. A relaxation volume is by how much the defect would swell the crystal at a fixed shape (which the bulk modulus also assumes), and directions are on the conventional cell's three axes.", "known_errors": "Interstitials' barriers in compounds haven't been checked against measurements. In tests, a final mesh 1.6 times as dense moved 9 barriers by 0.01 eV on average (0.4% of their size, and 0.03 eV at most), and 21 vacancies' formation energies by 0.03 eV on average (1.4% of their size, and 0.13 eV at most). Cells of twice the size moved 14 barriers by 0.09 eV on average (3.0% of their size, and 0.39 eV at most), and 12 vacancies' formation energies by 0.07 eV on average (2.3% of their size, and 0.29 eV at most). VASP in our DFT code's place moved 7 barriers by 0.01 eV on average (0.3% of their size, and 0.02 eV at most), and 4 vacancies' formation energies by 0.01 eV on average (0.3% of their size, and 0.02 eV at most). The search can miss a lower path or form. Of 53 routes that a test searched again, twice as hard and with other potentials, 4 ended with a saddle or a resting form over 0.1 eV lower, and 2 with one that much higher, by up to 23% of the barrier. ", "host": {"name": "TiSi", "structure": "FeB type", "space_group": "Pnma (62)", "r²SCAN lattice constants, Å": [6.507, 3.631, 4.99], "r²SCAN bulk modulus, GPa": 155, "supercell": "96 sites, at least 11.91 Å from their images", "formation energy, eV per atom": {"r²SCAN": -0.81, "PBEsol": -0.85, "RPBE": -0.74, "optB86b-vdW": -0.77}, "r²SCAN mean Bader charges, e": {"Ti": 1.26, "Si": -1.26}, "r²SCAN chemical potentials, in eV from the pure elements'": {"Ti-rich": {"Ti": 0.0, "Si": -1.61}, "Si-rich": {"Ti": -1.61, "Si": 0.0}}}, "values": {"migration barrier, eV": {"r²SCAN": 2.37, "PBEsol": 2.31, "RPBE": 2.18, "optB86b-vdW": 2.2}, "solution energy, eV": {"r²SCAN": 5.88, "PBEsol": 5.59, "RPBE": 5.57, "optB86b-vdW": 5.59}, "highest saddle over the guest's own element, eV": {"r²SCAN": 8.24, "PBEsol": 7.9, "RPBE": 7.75, "optB86b-vdW": 7.79}, "directions": "That barrier is for travel in all three dimensions.", "with the guest never resting on a host atom's site": {"lowest such form over the lowest of all, eV": {"r²SCAN": 1.0, "PBEsol": 0.98, "RPBE": 1.06, "optB86b-vdW": 0.98}, "migration barrier from that form, eV": {"r²SCAN": 1.36, "PBEsol": 1.37, "RPBE": 1.23, "optB86b-vdW": 1.28}}, "agreement": "r²SCAN, PBEsol, RPBE and optB86b-vdW put the migration barrier from 2.18 to 2.37 eV, a spread of 8% of r²SCAN's value."}, "rates": {"about": "Each is log₁₀ of a rate in s⁻¹, as ν exp(−E/kT) with that functional's energy. ν is 5.8 THz, the frequency in a sine-shaped well of the limiting hop's r²SCAN height, length and mass. That leaves out the entropy and the number of equivalent hops, which can add two or more decades, and an error of 0.1 eV is 0.75 decades at 400 °C.", "one interstitial's passages over the highest saddle": {"100 °C": {"r²SCAN": -19.2, "PBEsol": -18.5, "RPBE": -16.7, "optB86b-vdW": -17.0}, "400 °C": {"r²SCAN": -5.0, "PBEsol": -4.6, "RPBE": -3.5, "optB86b-vdW": -3.7}, "800 °C": {"r²SCAN": 1.6, "PBEsol": 1.9, "RPBE": 2.5, "optB86b-vdW": 2.4}}}, "the lowest form, in r²SCAN": {"form": "The guest is on a site of Si, 0.14 Å from its centre. An atom of Si (2.4 Å from the guest) lies off the sites, 2.33 Å from an atom of Ti.", "guest's nearest atoms' distances, Å": {"Si": [2.39, 2.5, 2.5], "Ti": [2.66, 2.66, 2.76, 2.79, 2.91, 2.91, 2.94]}, "guest's Bader charge, e": -0.69, "guest's Bader volume, Å³": 18.7, "guest's moment, μB": 0.0, "relaxation volume, Å³": 27.1, "atoms around the guest (x y z from it, Å)": "Si -1.21 0.00 2.06; Si -0.73 1.87 -1.50; Si -0.73 -1.87 -1.50; Ti 1.82 -1.93 -0.12; Ti 1.82 1.93 -0.12; Ti 0.70 0.00 -2.67; Ti 1.08 0.00 2.58; Ti -1.69 2.11 1.09; Ti -1.69 -2.11 1.09; Ti -2.57 0.00 -1.42; Si 3.16 0.00 1.01"}, "the highest saddle, in r²SCAN": {"on a hop in which": "an atom of Si moves 3.46 Å", "guest's nearest atoms' distances, Å": {"Si": [2.48, 2.51, 2.56, 3.19], "Ti": [2.63, 2.64, 2.65, 2.76, 2.84, 3.09, 3.11]}, "guest's moment, μB": 0.0, "relaxation volume, Å³": 32.1, "atoms around the guest (x y z from it, Å)": "Si -2.27 0.82 -0.54; Si -0.69 1.83 1.57; Si -0.74 -1.87 1.58; Ti 0.79 0.03 -2.51; Ti 1.75 -1.97 0.21; Ti 1.78 1.95 0.20; Ti -1.74 -1.88 -1.02; Ti 0.68 -0.02 2.76; Ti -1.16 2.48 -1.42; Ti -2.67 -0.16 1.59; Si 3.05 -0.02 -0.93"}, "path": {"about": "Energies here are r²SCAN's with the quicker settings, over form A, which is the lowest with the final ones. These hops can be repeated without end, and each round advances the guest by 3.25 Å along [1 0 0] on average.", "forms": {"A": {"energy, eV": 0.0, "form": "The guest is on a site of Si, 0.14 Å from its centre. An atom of Si (2.4 Å from the guest) lies off the sites, 2.33 Å from an atom of Ti."}, "B": {"energy, eV": 0.41, "form": "The guest is on a site of Si, 0.11 Å from its centre. An atom of Si (3.2 Å from the guest) lies off the sites, 2.32 Å from an atom of Ti."}, "C": {"energy, eV": 0.56, "form": "The guest is on a site of Si, 0.08 Å from its centre. An atom of Si (4.0 Å from the guest) lies off the sites, 2.33 Å from an atom of Ti."}, "D": {"energy, eV": 0.14, "form": "The guest is on a site of Si, 0.14 Å from its centre. An atom of Si (2.5 Å from the guest) lies off the sites, 2.31 Å from an atom of Ti."}, "E": {"energy, eV": 1.0, "form": "The guest lies off the sites, 2.02 Å from the nearest."}}, "hops": [{"from": "A", "to": "B", "in which": "an atom of Si moves 3.46 Å", "top, eV": 2.37}, {"from": "B", "to": "C", "in which": "an atom of Si moves 2.22 Å and an atom of Si moves 2.19 Å", "top, eV": 0.89}, {"from": "C", "to": "D", "in which": "an atom of Si moves 3.38 Å", "top, eV": 2.13}, {"from": "D", "to": "E", "in which": "an atom of Si moves 2.24 Å and the guest moves 2.12 Å", "top, eV": 1.74}, {"from": "E", "to": "A", "in which": "an atom of Si moves 2.25 Å and the guest moves 2.22 Å", "top, eV": 1.54}]}, "run_times": ["r²SCAN relaxation of the perfect supercell, in our DFT code (96 atoms): 67 s on 16 vCPUs (AMD EPYC).", "r²SCAN single points at the full cutoff, on the fine mesh with a search for lower electronic states, and on the coarse mesh, in our DFT code, 6 runs (96 to 97 atoms): 22 to 32 s each on one H100.", "single points in PBEsol, RPBE, optB86b-vdW, in our DFT code, 2 runs (96 to 97 atoms): 13 to 23 s each on one H100.", "relaxations of a reference crystal or molecule in each functional, in our DFT code, 8 runs (2 to 8 atoms): 5 to 53 s each on 8 vCPUs (AMD EPYC, AMD EPYC 9755, Intel Xeon 6975P-C).", "a search for forms and paths with the learned potential PET-MAD-S 1.6, which only proposes structures, 2 runs (97 atoms): 1,047 to 1,110 s each on 8 vCPUs (AMD EPYC, Intel Xeon).", "a stretch of the search for the lowest path, which is many r²SCAN relaxations and elastic bands, in our DFT code (97 atoms): 206 s on one H100."]}